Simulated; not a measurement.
{"material": "amorphous Si₅₂Ta₃₁Y₁₇ oxide", "family": "silicate, aluminate and oxynitride glasses", "design": {"Al": 0, "Mg": 0, "Sr": 0, "La": 0, "Y": 17, "Sc": 0, "Ta": 31, "Ti": 0, "nitrogen": 0}, "nominal_atomic_percent": {"Si": 16.94, "Ta": 10.1, "Y": 5.54, "O": 67.43}, "method": "One small cell of this glass, which a learned potential quenched from the melt. r²SCAN in the DFT code relaxed the atoms without spin, in a cell whose volume the potential had set, and HSE06 was run on the result. A gap lies between a cell's highest filled and lowest empty levels at Γ, so tail and defect states count. The formation energy is from the elements' crystals and O₂ and N₂ molecules, with no correction. The quench is many orders of magnitude faster than any real melt's, and the glass has no hydrogen or pores, so a deposited film may be denser or lighter. This composition may crystallise or unmix when it is really melted.", "check_against_measurements": "None of these values has been checked against measurements.", "atoms_in_the_cell": {"O": 52, "Si": 13, "Ta": 8, "Y": 4}, "shows_crystalline_order": false, "formation_energy_ev_per_atom": -3.046, "r2scan_gap_ev": 4.426, "hse06_gap_ev": 5.542, "relaxation": {"converged": true, "steps": 21, "energy_change_ev": -0.326, "largest_force_left_ev_per_angstrom": 0.057}, "structure_from_the_learned_potential": {"cubic_cell_side_angstrom": 10.433, "positions_angstrom": {"O": [[1.645, 4.14, 3.147], [6.703, 3.15, 0.17], [0.532, 9.965, 8.318], [3.882, 10.251, 6.257], [3.222, 2.708, 1.489], [0.485, 7.766, 3.698], [9.613, 8.73, 1.449], [4.293, 3.715, 8.179], [6.728, 8.969, 1.39], [8.884, 4.398, 9.794], [2.1, 0.471, 4.841], [8.085, 4.287, 1.915], [3.057, 8.893, 8.122], [8.054, 8.311, 9.437], [4.3, 4.365, 3.212], [8.472, 0.842, 1.721], [0.042, 10.322, 5.918], [2.232, 7.164, 9.924], [8.119, 9.244, 4.032], [2.098, 1.156, 10.134], [8.702, 6.721, 2.769], [6.967, 5.974, 0.298], [2.895, 5.332, 1.223], [6.478, 5.252, 8.331], [6.078, 4.052, 6.092], [4.83, 7.592, 9.513], [1.935, 1.341, 7.607], [10.204, 0.483, 0.002], [5.558, 9.56, 4.581], [9.923, 7.566, 6.254], [8.87, 1.559, 4.527], [0.504, 6.467, 1.385], [0.468, 1.047, 2.695], [10.29, 2.897, 0.992], [3.74, 2.467, 5.273], [7.542, 0.058, 6.568], [5.013, 6.962, 4.507], [0.145, 2.497, 8.85], [1.042, 4.775, 9.86], [6.937, 5.491, 3.972], [2.028, 8.201, 5.812], [5.068, 1.237, 10.185], [3.69, 5.329, 6.019], [6.564, 2.498, 8.153], [9.533, 4.556, 4.027], [6.5, 7.773, 7.318], [0.781, 3.039, 5.284], [1.097, 5.707, 5.245], [7.501, 0.585, 9.682], [3.397, 9.414, 0.37], [3.804, 0.471, 2.697], [5.995, 1.581, 4.215]], "Si": [[0.829, 0.984, 9.113], [5.809, 3.883, 7.701], [3.338, 8.314, 9.622], [8.307, 5.177, 3.211], [0.729, 7.325, 5.276], [9.979, 1.351, 1.386], [1.668, 5.954, 0.375], [10.307, 3.644, 9.973], [10.102, 7.481, 2.327], [3.015, 4.093, 2.256], [6.487, 1.854, 9.636], [7.608, 4.475, 0.385], [0.658, 4.424, 4.374]], "Ta": [[8.168, 9.701, 0.554], [5.064, 5.05, 4.795], [7.378, 0.35, 4.778], [1.939, 10.017, 6.766], [3.575, 0.902, 0.815], [6.558, 7.014, 9.064], [4.234, 0.802, 4.554], [0.314, 1.248, 4.593]], "Y": [[8.973, 9.096, 7.361], [4.57, 8.167, 6.27], [2.689, 3.422, 6.88], [6.63, 7.896, 3.303]]}}, "structure_relaxed_by_dft": {"cubic_cell_side_angstrom": 10.433, "positions_angstrom": {"O": [[1.659, 4.249, 3.169], [6.816, 3.09, 0.142], [0.591, 9.894, 8.334], [3.866, 10.373, 6.19], [3.289, 2.769, 1.569], [0.441, 7.685, 3.699], [9.638, 8.799, 1.513], [4.235, 3.647, 8.15], [6.718, 8.967, 1.414], [8.957, 4.406, 9.813], [1.998, 0.365, 4.823], [8.135, 4.18, 1.949], [3.246, 8.916, 8.024], [8.174, 8.27, 9.567], [4.321, 4.597, 3.214], [8.471, 0.879, 1.67], [10.399, 10.372, 6.003], [2.36, 7.188, 9.855], [8.054, 9.247, 3.941], [2.107, 1.23, 10.132], [8.706, 6.688, 2.658], [7.048, 5.894, 0.349], [2.923, 5.378, 1.201], [6.369, 5.219, 8.41], [6.014, 4.083, 6.123], [4.966, 7.665, 9.431], [1.937, 1.272, 7.625], [10.216, 0.533, 10.382], [5.528, 9.559, 4.455], [9.622, 7.529, 6.143], [8.808, 1.473, 4.619], [0.553, 6.558, 1.295], [0.407, 1.083, 2.713], [10.367, 2.914, 0.966], [3.612, 2.457, 5.127], [7.19, 10.199, 6.504], [5.183, 7.032, 5.016], [0.208, 2.53, 8.805], [1.102, 4.813, 9.826], [6.904, 5.543, 3.89], [1.708, 8.182, 5.957], [5.069, 1.306, 10.2], [3.487, 5.122, 5.905], [6.532, 2.465, 8.13], [9.509, 4.544, 4.015], [6.949, 7.669, 7.439], [0.756, 3.011, 5.255], [0.944, 5.687, 5.349], [7.453, 0.5, 9.641], [3.5, 9.484, 0.249], [3.682, 0.41, 2.643], [5.925, 1.564, 4.203]], "Si": [[0.876, 0.97, 9.054], [5.757, 3.854, 7.719], [3.441, 8.36, 9.538], [8.288, 5.174, 3.183], [0.518, 7.284, 5.298], [9.985, 1.376, 1.342], [1.729, 6.008, 0.327], [10.386, 3.659, 9.949], [10.104, 7.482, 2.292], [3.051, 4.184, 2.296], [6.513, 1.82, 9.618], [7.697, 4.404, 0.421], [0.631, 4.43, 4.393]], "Ta": [[8.16, 9.675, 0.596], [4.99, 5.145, 4.915], [7.283, 0.3, 4.726], [1.946, 9.95, 6.703], [3.564, 0.965, 0.808], [6.668, 6.945, 9.162], [4.152, 0.833, 4.453], [0.256, 1.231, 4.607]], "Y": [[8.913, 9.039, 7.421], [5.21, 8.664, 6.504], [2.62, 3.322, 6.89], [6.595, 7.828, 3.341]]}}, "run_times": ["a learned potential's quench at 7 K/ps in LAMMPS, 4 melts to a run, 4 runs (396 to 399 atoms): 3,634 to 4,031 s each on 4 vCPUs (AMD EPYC).", "a learned potential's quench of 6 small cells in LAMMPS (80 atoms): 263 s on 4 vCPUs (AMD EPYC).", "r²SCAN relaxation, 6 runs (76 to 80 atoms): 75 to 226 s each on 16 vCPUs (Intel Xeon).", "r²SCAN single point, 6 runs (76 to 80 atoms): 9 to 28 s each on 16 vCPUs (Intel Xeon).", "HSE06 single point, 6 runs (76 to 80 atoms): 18 to 38 s each on 16 vCPUs (Intel Xeon)."]}